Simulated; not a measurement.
{"formula": "Ra2BiCmO6", "space_group": "C2/m", "property": "orbital make-up of the electronic states", "method": {"name": "r²SCAN, with Löwdin's projections of the states", "program": "our DFT code", "known_error": "In our tests on 61 crystals, our DFT code and VASP agreed within 0.05 eV on a centre and 1 point on a share nine times in ten, but another choice of orbitals often changes a share by 10 to 60% of itself, and typically moves a centre by 0.1 eV, or by 0.3 for an early metal's d and 0.7 for a metal's p."}, "notes": ["Our DFT code projects the states on free atoms' orbitals, made orthogonal by Löwdin's method, and our own script averages over energy, so counts and shares are approximate.", "A shell's centre is the mean energy of the middle 80% of its filled states, over all its element's atoms, and its marks are the means around their 10% and 90% points. Its count includes its share of the bonds, so a formally empty shell has one too.", "What a shell has below the lowest energy that is counted, as in the 2s bands of N, O and F, is left out, so its count can be short.", "Energies are from the valence-band top, and states are counted down to −12 eV, or −17 for Bi 6s. A shell may have gaps between its marks, so its centre is a mean and needn't be a level. Weight in a distant band can pull a mark far out, and the centre too.", "In reality the 5f states of Cm are much changed by spin–orbit coupling and by correlation, which are left out, so their figures are only a rough guide.", "The shares of the highest filled and the lowest empty state are means over any states that are degenerate with them. Those within 0.3 eV can differ, since a flatter band nearby can outweigh that state.", "The rest of the states lies in shells that aren't named, such as most elements' outer s, or in no orbital, as between the atoms. Most metals' empty p shells aren't projected on, so their neighbours' counts and shares take in part of that weight.", "The empty d shell of Ra is projected on for the shares, and not for the counts.", "The d shells of Ra and Cm are wide enough to take in part of the neighbours' states, so their weight in the filled states can be too high.", "These states are calculated without spin–orbit coupling, which would split Bi 6p.", "The remaining notes are on the crystal's structure and ground state.", "Nearly all the compounds of Cm and Ra from which the hull is built are copies of like elements' compounds, so a missing competing phase is likelier than usual.", "The ground state's two gaps alone don't show whether spin–orbit coupling has inverted the bands.", "With spin–orbit coupling a gap in r²SCAN is usually too narrow, unless the bands are inverted, so it needn't be nearer the real one than the gap without.", "r²SCAN can choose the wrong magnetic order, or give one to a crystal that really has none."], "structure": {"cell": {"a": 10.778, "b": 6.22, "c": 6.238, "beta": 125.32}, "sites": [["Ra", "4i", 0.2503, 0, 0.7511], ["Bi", "2a", 0, 0, 0], ["Cm", "2d", 0, 0.5, 0.5], ["O", "4i", 0.2401, 0, 0.273], ["O", "8j", 0.0169, 0.2408, 0.777]], "relaxed_in": "r²SCAN", "starting_structure": "a guess, made by putting other elements into another crystal's structure, with its cell estimated from like compounds, by learned potentials and a fit to DFT's volumes"}, "values": {"filled_shells": {"Bi 6s": {"electrons_per_atom": 1.0, "centre_eV": -9.43, "lower_mark_eV": -9.8, "upper_mark_eV": -7.9}, "Bi 6p": {"electrons_per_atom": 1.2, "centre_eV": -4.8, "lower_mark_eV": -5.5, "upper_mark_eV": -3.7}, "Cm 6d": {"electrons_per_atom": 1.4, "centre_eV": -3.54, "lower_mark_eV": -8.2, "upper_mark_eV": -2.5}, "Cm 5f": {"electrons_per_atom": 7.1, "centre_eV": -1.17, "lower_mark_eV": -2.7, "upper_mark_eV": -0.4}, "O 2p": {"electrons_per_atom": 5.1, "centre_eV": -2.71, "lower_mark_eV": -5.0, "upper_mark_eV": -1.5}}, "shares_within_0.3_eV_of_the_valence_band_top_percent": {"Cm 5f": 61, "O 2p": 35, "Bi 6p": 1, "the rest": 2}, "shares_within_0.3_eV_of_the_conduction_band_bottom_percent": {"O 2p": 43, "Bi 6s": 25, "Cm 5f": 3, "Cm 6d": 2, "the rest": 26}, "shares_of_the_highest_filled_state_percent": {"Cm 5f": 55, "O 2p": 42, "the rest": 2}, "shares_of_the_lowest_empty_state_percent": {"O 2p": 41, "Bi 6s": 25, "the rest": 34}}, "ground_state": {"method": "r²SCAN", "program": "our DFT code", "energy_above_hull_meV_per_atom": 0, "magnetic_order": "antiferromagnetic"}, "notes_on_the_results": {"notes": ["The remaining notes are on the crystal's structure and ground state.", "At its size, the gap in r²SCAN is typically 20 to 40% too narrow, by our tests, and can be under half the real one."]}, "run_times": {"this_property": ["Our DFT code, r²SCAN single point with density of states, 2 runs (20 atoms, 100 k-points, 567-point k-mesh for the density of states, spin-polarised): 3.0 to 3.5 min each on 16 vCPUs (Intel Xeon).", "Of these, the runs added for the analysis of the shells (methods run: r²SCAN) used 49 vCPU-minutes.", "Of these, the runs added for the analysis of the band edges (methods run: r²SCAN) used 56 vCPU-minutes.", "A calculation may also rest on runs that weren't added for it."]}}